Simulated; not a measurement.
{"material": "I4/mmm TiAl₃(001) on P-4m2 AlGaAs₂(100) [zincblende (110)]", "family": "metals on semiconductors and insulators", "design": {"substrate": "AlGaAs2", "film": "TiAl3", "fit": 1}, "method": "One abrupt interface between two stoichiometric slabs in vacuum, at 0 K, with the film strained to the substrate. Indices are on the axes of each space group's standard setting. Each crystal was relaxed beforehand in r²SCAN+rVV10 in VASP. The learned potential PET-MAD ranked its faces and endings, and with D3 chose the arrangement, and but for magnetic metals and some other magnets set the film's thinning and inner displacements and each slab's far face, which DFT holds as they are. r²SCAN+rVV10 in our DFT code (PAW, 480 eV, dipole correction) relaxed up to 6 Å on each side of the interface, and the same atoms of each slab alone, for up to three pairs of endings. The values are those of the pair with the highest work of separation less the cost of its two cuts, which is the potential's less what the bare slabs gain in DFT. Band edges are those of the unstrained bulk crystals in HSE06, plus any spin–orbit shift from r²SCAN in VASP, lined up by the atoms' potentials in each slab's middle, and followed to the interface along any field there.", "check_against_measurements": {"summary": "The barriers were compared with published measurements on 249 pairs, whatever face was measured and with a pair's two barriers related by its measured gap, and were 0.45 eV off for electrons and 0.53 for holes (root mean square), with the largest misses on wide gaps. Their differences between two substrates under one metal beat predicting none, though for electrons only narrowly without the gaps of over 5 eV, but those between two metals on one substrate didn't: they were 0.44 eV off against 0.38, though 70% of those measured at 0.2 eV or more had the right sign. The works were compared with those of 62 pairs, mostly from liquid drops on ceramics or glass and then raised by 28% (the median by which the solid metals' calculated surface energies exceed their liquids' measured surface tensions), and were 0.76 J/m² too high on average, most of all on nitrides, SiC and diamond, and their differences were worse than predicting none (1.04 against 0.54 J/m²). The dipole is unchecked. Where two metals' barriers were calculated to differ by 0.65 eV or more, the measured difference was typically a third of that, so a ranking of metals is the calculation's, and may not hold in real contacts. The 25 electron barriers that were calculated at 0.6 eV or less, with 1.5 eV or more for holes, were 0.5 eV too low on average. About a fifth of the library was added after this comparison: most of its magnets, ordered alloys and semimetals, every crystal of over 24 atoms, and those with Pr, Nd or a noble gas. Eleven electron barriers with those metals, seven of them Cr's, were then 0.77 eV off, or 0.43 without Cr on BN, which was 2.2 eV too low. Three more were stopped unfinished.", "properties": {"electron barrier": {"bar": "missed, with an error in a change of substrate of 0.63 eV, against a bar of 0.40 and 1.31 for predicting no change", "least_change_taken_as_resolved": "0.65 eV"}, "hole barrier": {"bar": "missed, with an error in a change of substrate of 0.80 eV, against a bar of 0.40 and 1.71 for predicting no change", "least_change_taken_as_resolved": "0.8 eV"}}, "failed": {"a barrier's change between two metals on one substrate": "an error of 0.44 eV, against a bar of 0.40 and 0.38 for predicting no change", "work of separation": "an error in a change of 1.04 J/m², against a bar of 0.45 and 0.54 for predicting no change"}}, "known_limit": "Against measurements of liquid metals on crystals with a gap, this method's works of separation did worse than predicting no change. They are those of ideal, clean faces, and can be many times the measured ones, above all on diamond, SiC and nitrides.", "warnings": ["Under this face, AlGaAs₂'s ordered cell has planes with unlike shares of Ga and Al, where a random alloy's are alike. So its bare levels and the values belong to this ordering and ending, and needn't be the alloy's.", "AlGaAs₂ is a small ordered cell, which stands for a crystal whose mixed atoms are usually disordered. Its gap and band edges may differ from a random one's by a few tenths of an eV.", "Nothing tests how far the two crystals would react in time, or whether this interface could be grown. Other faces, endings or oxygen contents can give very different values."], "substrate": {"formula": "AlGaAs2", "space_group": "P-4m2", "lattice_lengths_A": [3.996, 3.996, 5.672], "face": "(100)", "cells_in_the_ending": 1, "outer_planes_before_relaxing": "GaAs, AlAs at 2.0 Å", "on_the_relaxed_bare_face": "each element's outermost atom lies at a depth of 0.0 Å for As, 0.7 Å for Ga and 2.1 Å for Al", "hse06_gap_eV": 1.75, "r2scan_rvv10_gap_without_spin_orbit_coupling_eV": 1.46, "spin_orbit_coupling_included": true, "bare_ionisation_energy_eV": 5.51, "bare_electron_affinity_eV": 3.76}, "film": {"formula": "TiAl3", "space_group": "I4/mmm", "lattice_lengths_A": [3.816, 3.816, 8.548], "face": "(001)", "cells_in_the_ending": 1, "outer_planes_before_relaxing": "TiAl, Al₂ at 2.1 Å", "on_the_relaxed_bare_face": "each element's outermost atom lies at a depth of 0.0 Å for Al and 0.1 Å for Ti", "note": "The lattice lengths are the unstrained crystal's, and the bare levels the strained film's.", "bare_work_function_eV": 4.27}, "fit": "3 cells of TiAl₃(001) on 2 of AlGaAs₂(100), with [100] along [010], in 45.3 Å² and 84 atoms; the film is strained by +4.7% and −0.9% in the plane and −0.5% along its normal", "values": {"electron_barrier_eV": 0.89, "hole_barrier_eV": 0.86, "work_of_separation_J_per_m2": 2.04, "shortest_distance_across_A": 2.62, "interface_dipole_eV": -0.38}, "standard_errors": {"work_of_separation_J_per_m2": 0.01, "electron_barrier_eV": 0.04, "hole_barrier_eV": 0.04, "interface_dipole_eV": 0.08, "shortest_distance_across_A": 0.01}, "definitions": {"electron_barrier_eV": "The substrate's conduction edge less the Fermi level.", "hole_barrier_eV": "The Fermi level less the substrate's valence edge.", "work_of_separation_J_per_m2": "The energy to part the interface into two relaxed slabs, with the film still strained.", "shortest_distance_across_A": "The shortest distance between an atom of the substrate and one of the film.", "interface_dipole_eV": "How far joining raises the film's levels against the substrate's, from where a common vacuum level puts them.", "standard_errors": "Rough allowances for tied endings, a field in a slab, charge in r²SCAN's bands or a semimetal's gap on the k-mesh. They aren't statistical, and leave out the method's own error."}, "search": ["the learned potential PET-MAD, with D3's dispersion, relaxed 32 placings of 4 pairs of endings, and has a work of separation of 1.95 J/m² for this one", "AlGaAs₂ ends, before relaxing and in one cell of its face, in GaAs, AlAs at 2.0 Å", "TiAl₃ ends, before relaxing and in one cell of its face, in TiAl, Al₂ at 2.1 Å", "AlGaAs₂'s indices are on its ordered cell's axes, and its (100) is the (110) face of its parent zincblende"], "other_endings": ["in the same DFT with AlGaAs₂ ending in AlAs, GaAs at 2.0 Å, which ranks 0.03 J/m² behind: electron barrier 0.82 eV, hole barrier 0.93 eV, dipole −0.21 eV and work of separation 2.01 J/m², with a bare ionisation energy of 5.41 eV for AlGaAs₂ and Ti–As nearest across (its joined cell's furthest atom, of As, moved 0.89 Å)", "in the same DFT with AlGaAs₂ ending in AlAs, GaAs at 2.0 Å and TiAl₃ ending in Al₂, TiAl at 2.1 Å, which ranks 0.68 J/m² behind: electron barrier 0.68 eV, hole barrier 1.07 eV, dipole −0.05 eV and work of separation 1.38 J/m², with a bare ionisation energy of 5.41 eV for AlGaAs₂, a bare work function of 4.29 eV for TiAl₃ and Al–As nearest across (its joined cell's furthest atom, of Al, moved 0.28 Å)", "another pair of endings ties with the first, in this ranking or in the potential's alone, so its values could have come first"], "bonding": "shortest distance across 2.62 Å (Ti–As, the film's atom first); contacts within 1.17 times their covalent radii and 0.7 Å of both atoms' shortest: Ti–As 8.8 per nm² at 2.62–2.84 Å, Al–As 2.2 per nm² at 2.66 Å, Ti–Ga 8.8 per nm² at 2.67–2.95 Å, Al–Ga 4.4 per nm² at 2.71–2.80 Å", "structure": {"cell_A": [[3.996, 0.0, 0.0], [0.0, 11.344, 0.0], [0.0, 0.0, 48.0]], "symbols": "Al As Ga As Al As Ga As Al As Ga As Al As Ga As Al As Ga As Al As Ga As Al As Ga As Al As Ga As Al As Ga As Al As Ga As Al As Ga As Al As Ga As Al Al Ti Al Al Al Ti Al Al Al Ti Al Al Al Ti Al Al Al Ti Al Al Al Ti Al Al Al Ti Al Al Al Ti Al Al Al Ti Al", "substrate_atoms": 48, "positions_from_the_learned_potential_A": [[1.99, 2.43, 7.29], [3.99, 1.24, 6.64], [4.0, 0.02, 8.78], [2.0, 4.26, 8.87], [2.0, 2.83, 10.87], [3.99, 1.4, 10.85], [0.0, 0.0, 12.86], [2.0, 4.25, 12.86], [2.0, 2.84, 14.86], [0.0, 1.42, 14.86], [0.0, 0.0, 16.86], [2.0, 4.25, 16.86], [2.0, 2.84, 18.85], [0.0, 1.42, 18.85], [0.0, 0.0, 20.85], [2.0, 4.25, 20.85], [2.0, 2.84, 22.85], [0.0, 1.42, 22.85], [3.95, 11.34, 24.82], [2.05, 4.25, 24.87], [1.91, 2.82, 26.85], [3.96, 1.38, 26.82], [0.74, 0.2, 28.86], [1.29, 4.05, 28.93], [1.99, 8.1, 7.29], [3.99, 6.91, 6.64], [4.0, 5.69, 8.78], [2.0, 9.93, 8.87], [2.0, 8.5, 10.87], [3.99, 7.08, 10.85], [0.0, 5.67, 12.86], [2.0, 9.92, 12.86], [2.0, 8.51, 14.86], [0.0, 7.09, 14.86], [0.0, 5.67, 16.86], [2.0, 9.92, 16.86], [2.0, 8.51, 18.85], [0.0, 7.09, 18.85], [0.0, 5.67, 20.85], [2.0, 9.92, 20.85], [2.0, 8.51, 22.85], [0.0, 7.09, 22.85], [0.05, 5.66, 24.83], [1.95, 9.93, 24.85], [2.05, 8.56, 26.86], [0.02, 7.11, 26.81], [3.36, 6.08, 28.92], [2.79, 9.71, 28.96], [1.0, 0.31, 41.36], [3.0, 2.2, 41.36], [3.0, 0.31, 39.35], [1.0, 2.2, 39.28], [3.0, 2.2, 37.22], [1.0, 0.3, 37.2], [1.0, 2.2, 35.08], [2.99, 0.33, 35.1], [0.98, 0.33, 33.0], [3.0, 2.2, 32.91], [3.1, 4.15, 30.8], [1.0, 2.17, 30.79], [1.0, 7.87, 41.36], [3.0, 9.76, 41.36], [3.0, 7.87, 39.35], [1.0, 9.76, 39.28], [3.0, 9.76, 37.22], [1.0, 7.87, 37.2], [1.0, 9.77, 35.12], [3.0, 7.87, 35.15], [1.01, 7.87, 33.08], [2.98, 9.76, 33.03], [2.91, 0.22, 30.85], [0.97, 9.7, 31.09], [1.0, 4.09, 41.36], [3.0, 5.98, 41.36], [3.0, 4.09, 39.35], [1.0, 5.98, 39.28], [3.0, 5.98, 37.22], [1.0, 4.09, 37.2], [1.01, 5.96, 35.11], [3.0, 4.07, 35.09], [1.02, 4.06, 32.97], [3.03, 5.98, 33.01], [3.01, 7.89, 30.91], [1.08, 6.07, 31.04]], "relaxed_positions_A": [[1.99, 2.43, 7.29], [3.99, 1.24, 6.64], [4.0, 0.02, 8.78], [2.0, 4.26, 8.87], [2.0, 2.83, 10.87], [3.99, 1.4, 10.85], [0.0, 0.0, 12.86], [2.0, 4.25, 12.86], [2.0, 2.84, 14.86], [0.0, 1.42, 14.86], [0.0, 0.0, 16.86], [2.0, 4.25, 16.86], [2.0, 2.84, 18.85], [0.0, 1.42, 18.85], [0.0, 0.0, 20.85], [2.0, 4.25, 20.85], [2.0, 2.84, 22.85], [0.0, 1.42, 22.85], [3.96, 11.34, 24.83], [2.05, 4.24, 24.88], [1.95, 2.83, 26.89], [4.0, 1.39, 26.83], [0.76, 0.15, 28.85], [1.24, 4.09, 28.93], [1.99, 8.1, 7.29], [3.99, 6.91, 6.64], [4.0, 5.69, 8.78], [2.0, 9.93, 8.87], [2.0, 8.5, 10.87], [3.99, 7.08, 10.85], [0.0, 5.67, 12.86], [2.0, 9.92, 12.86], [2.0, 8.51, 14.86], [0.0, 7.09, 14.86], [0.0, 5.67, 16.86], [2.0, 9.92, 16.86], [2.0, 8.51, 18.85], [0.0, 7.09, 18.85], [0.0, 5.67, 20.85], [2.0, 9.92, 20.85], [2.0, 8.51, 22.85], [0.0, 7.09, 22.85], [0.05, 5.65, 24.83], [1.96, 9.94, 24.84], [2.03, 8.57, 26.86], [-0.0, 7.11, 26.79], [3.34, 6.15, 28.93], [2.79, 9.72, 28.95], [1.0, 0.3, 41.38], [3.01, 2.19, 41.38], [3.01, 0.3, 39.37], [1.01, 2.19, 39.3], [3.0, 2.19, 37.24], [1.0, 0.3, 37.22], [1.0, 2.2, 35.11], [3.0, 0.32, 35.12], [0.99, 0.35, 33.01], [3.0, 2.19, 32.93], [3.09, 4.12, 30.78], [1.0, 2.17, 30.77], [1.0, 7.86, 41.38], [3.01, 9.75, 41.38], [3.01, 7.86, 39.37], [1.01, 9.75, 39.3], [3.0, 9.75, 37.24], [1.0, 7.86, 37.22], [1.0, 9.77, 35.13], [3.0, 7.86, 35.15], [1.01, 7.84, 33.09], [2.98, 9.75, 33.05], [2.91, 0.24, 30.87], [0.97, 9.7, 31.14], [1.0, 4.08, 41.38], [3.01, 5.97, 41.38], [3.01, 4.08, 39.37], [1.01, 5.97, 39.3], [3.0, 5.97, 37.24], [1.0, 4.08, 37.22], [1.01, 5.95, 35.12], [3.01, 4.06, 35.09], [1.02, 4.05, 32.96], [3.03, 5.97, 33.02], [3.0, 7.9, 30.92], [1.08, 6.07, 31.02]], "largest_force_eV_per_A": 0.022}, "run_times": ["structure search with the learned potential PET-MAD and D3 (84 atoms): 121 s on 16 vCPUs (Intel Xeon).", "r²SCAN+rVV10 potentials and edges of a bulk crystal in our DFT code (4 atoms): 7 s on 16 vCPUs (Intel Xeon).", "HSE06 band edges of a bulk crystal in our DFT code (4 atoms): 9 s on 16 vCPUs (AMD EPYC).", "r²SCAN+rVV10 relaxation of a slab in our DFT code, 7 runs (36 to 84 atoms): 33 to 335 s each on 16 vCPUs (Intel Xeon).", "r²SCAN+rVV10 single point of a slab in our DFT code, 7 runs (36 to 84 atoms): 30 to 252 s each on 16 vCPUs (Intel Xeon)."]}